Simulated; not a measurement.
{"formula": "RhPdP", "space_group": "P4/nmm", "property": "electric field gradients and quadrupole couplings", "method": {"name": "r²SCAN", "program": "dft", "known_error": "In our tests on 74 crystals, 83 quadrupole couplings of various elements lay typically 10% from the measured ones, and within 25% four times in five, though small ones can be far off."}, "notes": ["The gradients are for atoms at rest. Vzz is the tensor's principal value of largest size."], "caution": "Some of these results are doubtful; see the notes after them.", "values": {"sites": {"Rh": {"Vzz_1e21_V_per_m2": 0.22, "asymmetry": 0.0}, "Pd": {"Vzz_1e21_V_per_m2": null}, "P": {"Vzz_1e21_V_per_m2": -3.98, "asymmetry": 0.0, "Vzz_axis": "along c (towards a neighbouring Pd)"}}}, "structure": {"origin_choice": 2, "cell": {"a": 3.816, "c": 5.926}, "sites": [["Rh", "2a", 0.75, 0.25, 0], ["Pd", "2c", 0.25, 0.25, 0.39], ["P", "2c", 0.25, 0.25, 0.7701]], "relaxed_in": "r²SCAN", "starting_structure": "a guess, made by putting other elements into another crystal's structure, and relaxing or resizing it with learned potentials"}, "ground_state": {"method": "r²SCAN", "program": "dft", "energy_above_hull_meV_per_atom": 13, "magnetic_order": "none"}, "notes_on_the_results": {"notes": ["In 10²¹ V/m², Vzz comes out as −1.39 (asymmetry 0.00) at Pd. That isn't given as a value, since it's what is left of large parts that cancel, on which our codes have disagreed.", "By Löwdin's projections, P's p orbital along the axis of Vzz holds 1.21 electrons, and the two across it 1.13 each on average. These counts move charge from anions to cations, so they compare only between sites with like neighbours, and to about 0.03 electron. In our tests an imbalance of under 0.2 electron followed the gradient poorly.", "At Rh, a coarser mesh of k-points may change the gradient by up to a quarter, or by 0.04 × 10²¹ V/m² where it is small.", "The remaining notes are on the crystal's structure and ground state.", "The crystal lies 13 meV per atom above another structure of this formula, one built by analogy with a form of NbRhP, in space group Pnma."]}, "run_times": {"this_property": ["r²SCAN single point with electric field gradients (6 atoms, 4,500 k-points): 14 s on 16 vCPUs (AMD EPYC).", "r²SCAN single point with electric field gradients (6 atoms, 2,268 k-points): 17 s on 4 vCPUs (Intel Xeon).", "r²SCAN single point (6 atoms, 972 k-points): 14 s on 4 vCPUs (Intel Xeon).", "Together these used 5.8 vCPU-minutes."]}}